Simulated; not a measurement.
{"material": "Fm-3m NiSi₂(111) on P6₃/mmc MoSe₂(0001)", "family": "metals on semiconductors and insulators", "design": {"substrate": "MoSe2", "film": "NiSi2", "fit": 1}, "method": "One abrupt interface between two stoichiometric slabs in vacuum, at 0 K, with the film strained to the substrate. Indices are on the axes of each space group's standard setting. Each crystal was relaxed beforehand in r²SCAN+rVV10 in VASP. The learned potential PET-MAD ranked its faces and endings, and with D3 chose the arrangement, and but for magnetic metals and some other magnets set the film's thinning and inner displacements and each slab's far face, which DFT holds as they are. r²SCAN+rVV10 in our DFT code (PAW, 480 eV, dipole correction) relaxed up to 6 Å on each side of the interface, and the same atoms of each slab alone, for up to three pairs of endings. The values are those of the pair with the highest work of separation less the cost of its two cuts, which is the potential's less what the bare slabs gain in DFT. Band edges are those of the unstrained bulk crystals in HSE06, plus any spin–orbit shift from r²SCAN in VASP, lined up by the atoms' potentials in each slab's middle, and followed to the interface along any field there.", "check_against_measurements": {"summary": "The barriers were compared with published measurements on 249 pairs, whatever face was measured and with a pair's two barriers related by its measured gap, and were 0.45 eV off for electrons and 0.53 for holes (root mean square), with the largest misses on wide gaps. Their differences between two substrates under one metal beat predicting none, though for electrons only narrowly without the gaps of over 5 eV, but those between two metals on one substrate didn't: they were 0.44 eV off against 0.38, though 70% of those measured at 0.2 eV or more had the right sign. The works were compared with those of 62 pairs, mostly from liquid drops on ceramics or glass and then raised by 28% (the median by which the solid metals' calculated surface energies exceed their liquids' measured surface tensions), and were 0.76 J/m² too high on average, most of all on nitrides, SiC and diamond, and their differences were worse than predicting none (1.04 against 0.54 J/m²). The dipole is unchecked. Where two metals' barriers were calculated to differ by 0.65 eV or more, the measured difference was typically a third of that, so a ranking of metals is the calculation's, and may not hold in real contacts. The 25 electron barriers that were calculated at 0.6 eV or less, with 1.5 eV or more for holes, were 0.5 eV too low on average. About a fifth of the library was added after this comparison: most of its magnets, ordered alloys and semimetals, every crystal of over 24 atoms, and those with Pr, Nd or a noble gas. Eleven electron barriers with those metals, seven of them Cr's, were then 0.77 eV off, or 0.43 without Cr on BN, which was 2.2 eV too low. Three more were stopped unfinished.", "properties": {"electron barrier": {"bar": "missed, with an error in a change of substrate of 0.63 eV, against a bar of 0.40 and 1.31 for predicting no change", "least_change_taken_as_resolved": "0.65 eV"}, "hole barrier": {"bar": "missed, with an error in a change of substrate of 0.80 eV, against a bar of 0.40 and 1.71 for predicting no change", "least_change_taken_as_resolved": "0.8 eV"}}, "failed": {"a barrier's change between two metals on one substrate": "an error of 0.44 eV, against a bar of 0.40 and 0.38 for predicting no change", "work of separation": "an error in a change of 1.04 J/m², against a bar of 0.45 and 0.54 for predicting no change"}}, "known_limit": "Against measurements of liquid metals on crystals with a gap, this method's works of separation did worse than predicting no change. They are those of ideal, clean faces, and can be many times the measured ones, above all on diamond, SiC and nitrides.", "warnings": ["Nothing tests how far the two crystals would react in time, or whether this interface could be grown. Other faces, endings or oxygen contents can give very different values."], "substrate": {"formula": "MoSe2", "space_group": "P6_3/mmc", "lattice_lengths_A": [3.31, 3.31, 13.126], "face": "(0001)", "cells_in_the_ending": 1, "outer_planes_before_relaxing": "Se, Mo at 1.7 Å", "on_the_relaxed_bare_face": "each element's outermost atom lies at a depth of 0.0 Å for Se and 1.7 Å for Mo", "hse06_gap_eV": 1.4, "r2scan_rvv10_gap_without_spin_orbit_coupling_eV": 1.0, "spin_orbit_coupling_included": true, "bare_ionisation_energy_eV": 5.4, "bare_electron_affinity_eV": 4.0}, "film": {"formula": "NiSi2", "space_group": "Fm-3m", "lattice_lengths_A": [5.375, 5.375, 5.375], "face": "(111)", "cells_in_the_ending": 1, "outer_planes_before_relaxing": "Si, Ni at 0.8 Å, Si at 1.6 Å", "on_the_relaxed_bare_face": "each element's outermost atom lies at a depth of 0.0 Å for Si and 0.7 Å for Ni", "note": "The lattice lengths are the unstrained crystal's, and the bare levels the strained film's.", "bare_work_function_eV": 4.68}, "fit": "3 cells of NiSi₂(111) on 4 of MoSe₂(0001), with [11-2] along [11-20], in 38.0 Å² and 84 atoms; the film is strained by +0.6% and +0.6% in the plane and −0.2% along its normal", "values": {"electron_barrier_eV": 0.56, "hole_barrier_eV": 0.84, "work_of_separation_J_per_m2": 0.39, "shortest_distance_across_A": 3.15, "interface_dipole_eV": 0.12}, "standard_errors": {}, "definitions": {"electron_barrier_eV": "The substrate's conduction edge less the Fermi level.", "hole_barrier_eV": "The Fermi level less the substrate's valence edge.", "work_of_separation_J_per_m2": "The energy to part the interface into two relaxed slabs, with the film still strained.", "shortest_distance_across_A": "The shortest distance between an atom of the substrate and one of the film.", "interface_dipole_eV": "How far joining raises the film's levels against the substrate's, from where a common vacuum level puts them."}, "search": ["the learned potential PET-MAD, with D3's dispersion, relaxed 32 placings, and has a work of separation of 0.49 J/m² for this one", "MoSe₂ ends, before relaxing and in one cell of its face, in Se, Mo at 1.7 Å", "NiSi₂ ends, before relaxing and in one cell of its face, in Si, Ni at 0.8 Å, Si at 1.6 Å"], "other_endings": [], "bonding": "shortest distance across 3.15 Å (Si–Se, the film's atom first); contacts within 1.17 times their covalent radii and 0.7 Å of both atoms' shortest: none", "structure": {"cell_A": [[6.62, 0.0, 0.0], [-3.31, 5.733, 0.0], [0.0, 0.0, 50.4]], "symbols": "Se Mo Se Se Mo Se Se Mo Se Se Mo Se Se Mo Se Se Mo Se Se Mo Se Se Mo Se Se Mo Se Se Mo Se Se Mo Se Se Mo Se Se Mo Se Se Mo Se Se Mo Se Se Mo Se Si Ni Si Si Ni Si Si Ni Si Si Ni Si Si Ni Si Si Ni Si Si Ni Si Si Ni Si Si Ni Si Si Ni Si Si Ni Si Si Ni Si", "substrate_atoms": 48, "positions_from_the_learned_potential_A": [[1.66, 0.96, 6.85], [0.0, 1.91, 8.5], [1.66, 0.95, 10.15], [0.0, 1.91, 13.44], [1.66, 0.96, 15.1], [0.0, 1.91, 16.76], [1.66, 0.96, 20.0], [0.0, 1.91, 21.66], [1.66, 0.96, 23.32], [-0.02, 1.88, 26.57], [1.63, 0.93, 28.22], [-0.02, 1.88, 29.88], [0.0, 3.82, 6.85], [-1.65, 4.78, 8.5], [0.0, 3.82, 10.15], [-1.66, 4.78, 13.44], [0.0, 3.82, 15.1], [-1.66, 4.78, 16.76], [0.0, 3.82, 20.0], [-1.66, 4.78, 21.66], [0.0, 3.82, 23.32], [-1.68, 4.75, 26.57], [-0.02, 3.79, 28.23], [-1.67, 4.75, 29.87], [4.97, 0.96, 6.85], [3.31, 1.91, 8.5], [4.97, 0.95, 10.15], [3.31, 1.91, 13.44], [4.96, 0.96, 15.1], [3.31, 1.91, 16.76], [4.96, 0.96, 20.0], [3.31, 1.91, 21.66], [4.96, 0.96, 23.32], [3.29, 1.89, 26.57], [4.95, 0.93, 28.23], [3.28, 1.88, 29.87], [3.31, 3.82, 6.85], [1.66, 4.78, 8.5], [3.31, 3.82, 10.15], [1.66, 4.78, 13.44], [3.31, 3.82, 15.1], [1.66, 4.78, 16.76], [3.31, 3.82, 20.0], [1.66, 4.78, 21.66], [3.31, 3.82, 23.32], [1.63, 4.75, 26.58], [3.29, 3.8, 28.23], [1.64, 4.76, 29.87], [0.06, 1.37, 43.55], [1.16, 3.28, 42.8], [-1.05, 3.28, 42.09], [1.16, 3.27, 40.51], [-1.04, 3.27, 39.72], [0.06, 1.36, 38.98], [-1.04, 3.27, 37.41], [0.06, 1.36, 36.68], [1.16, 3.27, 35.9], [0.06, 1.36, 34.32], [1.17, 3.27, 33.62], [-1.04, 3.26, 32.86], [3.37, 3.28, 43.55], [-2.15, 5.19, 42.8], [2.26, 5.19, 42.09], [-2.15, 5.18, 40.51], [2.27, 5.19, 39.72], [3.37, 3.27, 38.98], [2.27, 5.18, 37.41], [3.37, 3.27, 36.67], [-2.15, 5.19, 35.9], [3.38, 3.27, 34.31], [-2.15, 5.19, 33.61], [2.26, 5.19, 32.87], [0.06, 5.19, 43.55], [4.47, 1.37, 42.8], [2.26, 1.37, 42.09], [4.47, 1.36, 40.51], [2.27, 1.36, 39.72], [0.06, 5.18, 38.98], [2.27, 1.36, 37.41], [0.06, 5.18, 36.67], [4.47, 1.36, 35.9], [0.05, 5.18, 34.31], [4.48, 1.35, 33.62], [2.27, 1.37, 32.88]], "relaxed_positions_A": [[1.66, 0.96, 6.85], [0.0, 1.91, 8.5], [1.66, 0.95, 10.15], [0.0, 1.91, 13.44], [1.66, 0.96, 15.1], [0.0, 1.91, 16.76], [1.66, 0.96, 20.0], [0.0, 1.91, 21.66], [1.66, 0.96, 23.32], [-0.01, 1.89, 26.53], [1.65, 0.94, 28.18], [-0.01, 1.89, 29.85], [0.0, 3.82, 6.85], [-1.65, 4.78, 8.5], [0.0, 3.82, 10.15], [-1.66, 4.78, 13.44], [0.0, 3.82, 15.1], [-1.66, 4.78, 16.76], [0.0, 3.82, 20.0], [-1.66, 4.78, 21.66], [0.0, 3.82, 23.32], [-1.66, 4.76, 26.53], [-0.01, 3.8, 28.19], [-1.66, 4.76, 29.84], [4.97, 0.96, 6.85], [3.31, 1.91, 8.5], [4.97, 0.95, 10.15], [3.31, 1.91, 13.44], [4.96, 0.96, 15.1], [3.31, 1.91, 16.76], [4.96, 0.96, 20.0], [3.31, 1.91, 21.66], [4.96, 0.96, 23.32], [3.3, 1.9, 26.53], [4.96, 0.94, 28.19], [3.3, 1.9, 29.85], [3.31, 3.82, 6.85], [1.66, 4.78, 8.5], [3.31, 3.82, 10.15], [1.66, 4.78, 13.44], [3.31, 3.82, 15.1], [1.66, 4.78, 16.76], [3.31, 3.82, 20.0], [1.66, 4.78, 21.66], [3.31, 3.82, 23.32], [1.64, 4.76, 26.54], [3.3, 3.81, 28.19], [1.64, 4.76, 29.84], [0.06, 1.37, 43.6], [1.16, 3.28, 42.84], [-1.05, 3.28, 42.13], [1.16, 3.27, 40.56], [-1.05, 3.27, 39.77], [0.06, 1.36, 39.03], [-1.05, 3.27, 37.46], [0.06, 1.36, 36.7], [1.16, 3.27, 35.91], [0.06, 1.36, 34.33], [1.16, 3.27, 33.64], [-1.04, 3.26, 32.9], [3.37, 3.28, 43.6], [-2.15, 5.19, 42.84], [2.26, 5.19, 42.13], [-2.15, 5.18, 40.56], [2.26, 5.18, 39.77], [3.37, 3.27, 39.03], [2.26, 5.18, 37.46], [3.37, 3.27, 36.69], [-2.15, 5.18, 35.9], [3.37, 3.26, 34.32], [-2.16, 5.18, 33.63], [2.26, 5.18, 32.9], [0.06, 5.19, 43.6], [4.47, 1.37, 42.84], [2.26, 1.36, 42.13], [4.47, 1.36, 40.56], [2.26, 1.36, 39.77], [0.06, 5.18, 39.03], [2.26, 1.36, 37.46], [0.06, 5.18, 36.69], [4.47, 1.36, 35.91], [0.05, 5.18, 34.32], [4.47, 1.35, 33.64], [2.26, 1.36, 32.9]], "largest_force_eV_per_A": 0.012}, "run_times": ["structure search with the learned potential PET-MAD and D3 (84 atoms): 91 s on 16 vCPUs (AMD EPYC).", "r²SCAN+rVV10 potentials and edges of a bulk crystal in our DFT code (6 atoms): 5 s on 16 vCPUs (AMD EPYC).", "HSE06 band edges of a bulk crystal in our DFT code (6 atoms): 9 s on 16 vCPUs (AMD EPYC).", "r²SCAN+rVV10 relaxation of a slab in our DFT code, 3 runs (36 to 84 atoms): 53 to 344 s each on 16 vCPUs (AMD EPYC, Intel Xeon).", "r²SCAN+rVV10 single point of a slab in our DFT code, 3 runs (36 to 84 atoms): 25 to 185 s each on 16 vCPUs (AMD EPYC, Intel Xeon)."]}